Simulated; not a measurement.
{"formula": "Sc2AlSn2", "space_group": "Immm", "property": "Bader charges", "method": {"name": "r²SCAN, with Bader's analysis of the density", "program": "our DFT code", "known_error": "In our tests on over 100 crystals, our DFT code's and VASP's mean charges of an element differed by 0.01 e in the median, and by about 0.3 e at most, in perchlorates, where our DFT code's match a calculation with all the electrons."}, "notes": ["A Bader charge is not an oxidation state: in a salt it's usually smaller, and in an alloy it also counts how the atoms share the space.", "Our own script averages the atoms' charges, and gives any maximum of the density on a bond between two like atoms of a non-metal or metalloid to those atoms.", "Electrons between the atoms, as in an electride, count as an atom's unless the density has a maximum there.", "The values leave out spin–orbit coupling."], "values": {"mean_charges_e": {"Sc": 1.45, "Al": 0.39, "Sn": -1.65}, "mean_basin_volumes_Å3": {"Sc": 13.3, "Al": 18.5, "Sn": 33.8}}, "structure": {"cell": {"a": 4.122, "b": 6.535, "c": 8.368}, "sites": [["Sc", "4i", 0, 0, 0.2848], ["Al", "2b", 0, 0.5, 0.5], ["Sn", "4g", 0, 0.2817, 0]], "relaxed_in": "r²SCAN", "starting_structure": "a guess, made by putting other elements into a structure that a learned potential had relaxed, and scaling its cell"}, "ground_state": {"method": "r²SCAN", "program": "our DFT code", "energy_above_hull_meV_per_atom": 136, "magnetic_order": "none"}, "run_times": {"this_property": ["Our DFT code, r²SCAN single point with Bader charges (5 atoms, 768 k-points): 9 s on 4 vCPUs (AMD EPYC)."]}}